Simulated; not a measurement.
{"material": "P6₃/mmc Zr₂InN(0001) on Fm-3m CaTe(100)", "family": "metals on semiconductors and insulators", "design": {"substrate": "CaTe", "film": "Zr2InN", "fit": 1}, "method": "One abrupt interface between two stoichiometric slabs in vacuum, at 0 K, with the film strained to the substrate. Indices are on the axes of each space group's standard setting. Each crystal was relaxed beforehand in r²SCAN+rVV10 in VASP. The learned potential PET-MAD ranked its faces and endings, and with D3 chose the arrangement, and but for magnetic metals and some other magnets set the film's thinning and inner displacements and each slab's far face, which DFT holds as they are. r²SCAN+rVV10 in our DFT code (PAW, 480 eV, dipole correction) relaxed up to 6 Å on each side of the interface, and the same atoms of each slab alone, for up to three pairs of endings. The values are those of the pair with the highest work of separation less the cost of its two cuts, which is the potential's less what the bare slabs gain in DFT. Band edges are those of the unstrained bulk crystals in HSE06, plus any spin–orbit shift from r²SCAN in VASP, lined up by the atoms' potentials in each slab's middle, and followed to the interface along any field there.", "check_against_measurements": {"summary": "The barriers were compared with published measurements on 249 pairs, whatever face was measured and with a pair's two barriers related by its measured gap, and were 0.45 eV off for electrons and 0.53 for holes (root mean square), with the largest misses on wide gaps. Their differences between two substrates under one metal beat predicting none, though for electrons only narrowly without the gaps of over 5 eV, but those between two metals on one substrate didn't: they were 0.44 eV off against 0.38, though 70% of those measured at 0.2 eV or more had the right sign. The works were compared with those of 62 pairs, mostly from liquid drops on ceramics or glass and then raised by 28% (the median by which the solid metals' calculated surface energies exceed their liquids' measured surface tensions), and were 0.76 J/m² too high on average, most of all on nitrides, SiC and diamond, and their differences were worse than predicting none (1.04 against 0.54 J/m²). The dipole is unchecked. Where two metals' barriers were calculated to differ by 0.65 eV or more, the measured difference was typically a third of that, so a ranking of metals is the calculation's, and may not hold in real contacts. The 25 electron barriers that were calculated at 0.6 eV or less, with 1.5 eV or more for holes, were 0.5 eV too low on average. About a fifth of the library was added after this comparison: most of its magnets, ordered alloys and semimetals, every crystal of over 24 atoms, and those with Pr, Nd or a noble gas. Eleven electron barriers with those metals, seven of them Cr's, were then 0.77 eV off, or 0.43 without Cr on BN, which was 2.2 eV too low. Three more were stopped unfinished.", "properties": {"electron barrier": {"bar": "missed, with an error in a change of substrate of 0.63 eV, against a bar of 0.40 and 1.31 for predicting no change", "least_change_taken_as_resolved": "0.65 eV"}, "hole barrier": {"bar": "missed, with an error in a change of substrate of 0.80 eV, against a bar of 0.40 and 1.71 for predicting no change", "least_change_taken_as_resolved": "0.8 eV"}}, "failed": {"a barrier's change between two metals on one substrate": "an error of 0.44 eV, against a bar of 0.40 and 0.38 for predicting no change", "work of separation": "an error in a change of 1.04 J/m², against a bar of 0.45 and 0.54 for predicting no change"}}, "known_limit": "Against measurements of liquid metals on crystals with a gap, this method's works of separation did worse than predicting no change. They are those of ideal, clean faces, and can be many times the measured ones, above all on diamond, SiC and nitrides. Our DFT code often warns that a k-mesh, which is shifted off Γ, lacks the crystal's symmetry. For 107 bulk crystals with that warning, the HSE06 gaps were within 0.1 eV of VASP's. Its effect on the slabs is untested.", "warnings": ["Nothing tests how far the two crystals would react in time, or whether this interface could be grown. Other faces, endings or oxygen contents can give very different values."], "caution": "Some of these results are doubtful; see the notes after them.", "substrate": {"formula": "CaTe", "space_group": "Fm-3m", "lattice_lengths_A": [6.36, 6.36, 6.36], "face": "(100)", "cells_in_the_ending": 1, "outer_planes_before_relaxing": "CaTe, CaTe at 3.2 Å", "on_the_relaxed_bare_face": "each element's outermost atom lies at a depth of 0.0 Å for Te and 0.2 Å for Ca", "hse06_gap_eV": 2.02, "r2scan_rvv10_gap_without_spin_orbit_coupling_eV": 1.9, "spin_orbit_coupling_included": true, "bare_ionisation_energy_eV": 4.66, "bare_electron_affinity_eV": 2.64}, "film": {"formula": "Zr2InN", "space_group": "P6_3/mmc", "lattice_lengths_A": [3.285, 3.285, 14.876], "face": "(0001)", "cells_in_the_ending": 1, "outer_planes_before_relaxing": "Zr, N at 1.3 Å, Zr at 2.5 Å", "on_the_relaxed_bare_face": "each element's outermost atom lies at a depth of 0.0 Å for Zr, 1.2 Å for N and 4.9 Å for In", "note": "The lattice lengths are the unstrained crystal's, and the bare levels the strained film's.", "bare_work_function_eV": 4.6}, "fit": "15 cells of Zr₂InN(0001) on 7 of CaTe(100), with [1-210] along [01-3], in 141.6 Å² and 204 atoms; the film is strained by +2.4% and −1.4% in the plane and −0.4% along its normal", "values": {"electron_barrier_eV": 0.12, "hole_barrier_eV": 1.9, "work_of_separation_J_per_m2": 1.38, "shortest_distance_across_A": 2.94, "interface_dipole_eV": 1.84}, "standard_errors": {"electron_barrier_eV": 0.2, "hole_barrier_eV": 0.2, "interface_dipole_eV": 0.2}, "definitions": {"electron_barrier_eV": "The substrate's conduction edge less the Fermi level.", "hole_barrier_eV": "The Fermi level less the substrate's valence edge.", "work_of_separation_J_per_m2": "The energy to part the interface into two relaxed slabs, with the film still strained.", "shortest_distance_across_A": "The shortest distance between an atom of the substrate and one of the film.", "interface_dipole_eV": "How far joining raises the film's levels against the substrate's, from where a common vacuum level puts them.", "standard_errors": "Rough allowances for tied endings, a field in a slab, charge in r²SCAN's bands or a semimetal's gap on the k-mesh. They aren't statistical, and leave out the method's own error."}, "search": ["the learned potential PET-MAD, with D3's dispersion, relaxed 32 placings of 2 pairs of endings, and has a work of separation of 1.21 J/m² for this one", "CaTe ends, before relaxing and in one cell of its face, in CaTe, CaTe at 3.2 Å", "Zr₂InN ends, before relaxing and in one cell of its face, in Zr, N at 1.3 Å, Zr at 2.5 Å"], "other_endings": ["in the same DFT with Zr₂InN ending in In, Zr at 2.5 Å, which ranks 0.82 J/m² behind: electron barrier 0.74 eV, hole barrier 1.28 eV, dipole +0.73 eV and work of separation 0.58 J/m², with a bare work function of 4.11 eV for Zr₂InN and In–Te nearest across (its joined cell's furthest atom, of In, moved 0.22 Å)"], "bonding": "shortest distance across 2.94 Å (Zr–Te, the film's atom first); contacts within 1.17 times their covalent radii and 0.7 Å of both atoms' shortest: Zr–Te 13.4 per nm² at 2.94–3.62 Å, Zr–Ca 9.9 per nm² at 3.24–3.91 Å", "structure": {"cell_A": [[4.497, 8.994, 0.0], [-13.491, 4.497, 0.0], [0.0, 0.0, 44.8]], "symbols": "Ca Te Ca Te Ca Te Ca Te Ca Te Ca Te Ca Te Ca Te Ca Te Ca Te Ca Te Ca Te Ca Te Ca Te Ca Te Ca Te Ca Te Ca Te Ca Te Ca Te Ca Te Ca Te Ca Te Ca Te Ca Te Ca Te Ca Te Ca Te Ca Te Ca Te Ca Te Ca Te Ca Te Ca Te Ca Te Ca Te Ca Te Ca Te Ca Te Ca Te Ca Te Ca Te In Zr N Zr In Zr N Zr In Zr N Zr In Zr N Zr In Zr N Zr In Zr N Zr In Zr N Zr In Zr N Zr In Zr N Zr In Zr N Zr In Zr N Zr In Zr N Zr In Zr N Zr In Zr N Zr In Zr N Zr In Zr N Zr In Zr N Zr In Zr N Zr In Zr N Zr In Zr N Zr In Zr N Zr In Zr N Zr In Zr N Zr In Zr N Zr In Zr N Zr In Zr N Zr In Zr N Zr In Zr N Zr In Zr N Zr In Zr N Zr", "substrate_atoms": 84, "positions_from_the_learned_potential_A": [[-6.74, 6.74, 6.99], [-8.99, 4.5, 6.82], [-8.99, 4.5, 10.03], [-6.74, 6.75, 10.08], [-6.75, 6.75, 13.23], [-8.99, 4.5, 13.23], [-8.99, 4.5, 16.41], [-6.75, 6.75, 16.41], [-6.75, 6.68, 19.56], [-9.05, 4.51, 19.59], [-9.12, 4.25, 22.66], [-6.81, 6.31, 23.26], [-6.74, 11.24, 6.99], [-8.99, 8.99, 6.82], [-8.99, 9.0, 10.03], [-6.74, 11.24, 10.08], [-6.75, 11.24, 13.23], [-8.99, 8.99, 13.23], [-8.99, 8.99, 16.41], [-6.75, 11.24, 16.41], [-6.77, 11.23, 19.55], [-8.99, 8.96, 19.64], [-8.97, 8.74, 22.71], [-7.0, 11.28, 23.09], [-2.24, 6.74, 6.99], [-4.49, 4.5, 6.82], [-4.49, 4.5, 10.03], [-2.25, 6.75, 10.08], [-2.25, 6.75, 13.23], [-4.5, 4.5, 13.23], [-4.5, 4.5, 16.41], [-2.25, 6.75, 16.41], [-2.25, 6.82, 19.58], [-4.44, 4.53, 19.61], [-4.4, 4.35, 22.7], [-2.22, 7.12, 23.19], [-6.74, 2.25, 6.99], [-4.49, 8.99, 6.82], [-4.49, 9.0, 10.03], [-6.74, 2.25, 10.08], [-2.25, 11.24, 13.23], [-4.5, 8.99, 13.23], [-4.5, 8.99, 16.41], [-2.25, 11.24, 16.41], [-2.25, 11.24, 19.52], [-4.57, 8.96, 19.61], [-4.63, 9.15, 22.71], [-2.25, 11.23, 22.52], [-11.24, 6.74, 6.99], [-13.49, 4.5, 6.82], [-13.48, 4.5, 10.03], [-11.24, 6.75, 10.08], [-11.24, 6.75, 13.23], [0.0, 0.0, 13.23], [0.0, 0.0, 16.41], [-11.24, 6.75, 16.41], [-11.27, 6.76, 19.57], [4.5, 8.99, 19.52], [-0.0, 0.02, 22.51], [-11.43, 6.72, 23.08], [2.25, 6.74, 6.99], [0.0, 4.5, 6.82], [0.01, 4.5, 10.03], [2.25, 6.75, 10.08], [2.25, 6.75, 13.23], [0.0, 4.5, 13.23], [0.0, 4.5, 16.41], [2.25, 6.75, 16.41], [2.27, 6.74, 19.57], [-0.0, 4.54, 19.62], [-0.0, 4.78, 22.68], [2.44, 6.79, 23.12], [-2.24, 2.25, 6.99], [0.0, 8.99, 6.82], [0.01, 9.0, 10.03], [-2.25, 2.25, 10.08], [-2.25, 2.25, 13.23], [0.0, 8.99, 13.23], [0.0, 8.99, 16.41], [-2.25, 2.25, 16.41], [-2.23, 2.27, 19.56], [0.06, 8.98, 19.59], [0.13, 9.23, 22.66], [-2.01, 2.25, 23.05], [-8.75, 8.75, 37.98], [-7.03, 7.97, 35.49], [-7.13, 9.87, 34.28], [-8.73, 8.77, 33.01], [-7.0, 7.97, 30.55], [-8.74, 8.8, 28.11], [-7.15, 9.91, 26.83], [-7.01, 8.04, 25.64], [1.44, 3.95, 37.98], [-10.33, 7.67, 35.49], [-10.43, 9.57, 34.28], [1.46, 3.97, 33.01], [-10.3, 7.67, 30.55], [1.45, 3.94, 28.1], [-10.43, 9.58, 26.85], [-10.29, 7.7, 25.66], [-3.66, 6.35, 37.98], [-1.94, 5.57, 35.49], [-2.03, 7.47, 34.28], [-3.63, 6.37, 33.01], [-1.9, 5.57, 30.55], [-3.64, 6.36, 28.14], [-2.05, 7.41, 26.91], [-1.95, 5.53, 25.66], [-6.96, 6.05, 37.98], [-5.24, 5.27, 35.49], [-5.33, 7.17, 34.28], [-6.93, 6.07, 33.01], [-5.2, 5.27, 30.55], [-6.94, 6.1, 28.12], [-5.33, 7.2, 26.92], [-5.24, 5.24, 25.74], [-10.25, 5.75, 37.98], [-8.53, 4.97, 35.49], [-8.63, 6.87, 34.28], [-10.23, 5.77, 33.01], [-8.5, 4.97, 30.55], [-10.25, 5.77, 28.1], [-8.63, 6.92, 26.89], [-8.51, 4.97, 25.74], [-0.06, 0.96, 37.98], [-11.83, 4.67, 35.49], [-11.93, 6.57, 34.28], [-0.04, 0.97, 33.01], [-11.8, 4.68, 30.55], [-0.04, 0.95, 28.05], [-11.95, 6.54, 26.81], [-11.78, 4.68, 25.51], [-1.86, 3.65, 37.98], [-0.14, 2.87, 35.49], [-0.23, 4.77, 34.28], [-1.84, 3.67, 33.01], [-0.1, 2.88, 30.55], [-1.84, 3.62, 28.11], [-0.26, 4.71, 26.93], [-0.12, 2.85, 25.51], [-5.16, 3.35, 37.98], [-3.44, 2.57, 35.49], [-3.53, 4.47, 34.28], [-5.13, 3.37, 33.01], [-3.4, 2.58, 30.55], [-5.16, 3.33, 28.13], [-3.54, 4.44, 26.96], [-3.5, 2.54, 25.63], [-8.45, 3.05, 37.98], [-6.73, 2.27, 35.49], [-6.83, 4.17, 34.28], [-8.43, 3.07, 33.01], [-6.7, 2.28, 30.55], [-8.41, 3.06, 28.12], [-6.82, 4.14, 26.9], [-6.73, 2.26, 25.47], [-7.26, 11.75, 37.98], [-5.54, 10.97, 35.49], [-10.13, 3.87, 34.28], [-7.23, 11.77, 33.01], [-5.5, 10.97, 30.55], [-7.24, 11.78, 28.07], [-10.12, 3.88, 26.91], [-5.45, 10.99, 25.64], [2.94, 6.95, 37.98], [-8.83, 10.67, 35.49], [-8.93, 12.57, 34.28], [2.96, 6.97, 33.01], [-8.8, 10.67, 30.55], [2.96, 6.97, 28.08], [-8.94, 12.58, 26.82], [-8.87, 10.69, 25.53], [1.14, 9.65, 37.98], [2.86, 8.87, 35.49], [-1.73, 1.77, 34.28], [1.16, 9.67, 33.01], [2.89, 8.87, 30.55], [1.19, 9.64, 28.1], [-1.72, 1.76, 26.8], [2.83, 8.89, 25.52], [-2.16, 9.35, 37.98], [-0.44, 8.57, 35.49], [-0.53, 10.47, 34.28], [-2.14, 9.37, 33.01], [-0.4, 8.57, 30.55], [-2.14, 9.37, 28.11], [-0.54, 10.45, 26.91], [-0.48, 8.55, 25.74], [-5.46, 9.05, 37.98], [-3.74, 8.27, 35.49], [-3.83, 10.17, 34.28], [-5.43, 9.07, 33.01], [-3.7, 8.27, 30.55], [-5.47, 9.08, 28.14], [-3.84, 10.17, 26.92], [-3.75, 8.27, 25.72], [-0.36, 6.65, 37.98], [1.36, 5.87, 35.49], [1.26, 7.77, 34.28], [-0.34, 6.67, 33.01], [1.4, 5.87, 30.55], [-0.35, 6.65, 28.14], [1.26, 7.76, 26.86], [1.3, 5.83, 25.68]], "relaxed_positions_A": [[-6.74, 6.74, 6.99], [-8.99, 4.5, 6.82], [-8.99, 4.5, 10.03], [-6.74, 6.75, 10.08], [-6.75, 6.75, 13.23], [-8.99, 4.5, 13.23], [-8.99, 4.5, 16.41], [-6.75, 6.75, 16.41], [-6.76, 6.68, 19.57], [-9.05, 4.5, 19.56], [-9.15, 4.22, 22.66], [-6.86, 6.3, 23.3], [-6.74, 11.24, 6.99], [-8.99, 8.99, 6.82], [-8.99, 9.0, 10.03], [-6.74, 11.24, 10.08], [-6.75, 11.24, 13.23], [-8.99, 8.99, 13.23], [-8.99, 8.99, 16.41], [-6.75, 11.24, 16.41], [-6.77, 11.22, 19.58], [-8.99, 8.96, 19.6], [-8.97, 8.74, 22.67], [-7.01, 11.23, 23.05], [-2.24, 6.74, 6.99], [-4.49, 4.5, 6.82], [-4.49, 4.5, 10.03], [-2.25, 6.75, 10.08], [-2.25, 6.75, 13.23], [-4.5, 4.5, 13.23], [-4.5, 4.5, 16.41], [-2.25, 6.75, 16.41], [-2.23, 6.83, 19.63], [-4.44, 4.55, 19.57], [-4.37, 4.42, 22.69], [-2.17, 7.14, 23.18], [-6.74, 2.25, 6.99], [-4.49, 8.99, 6.82], [-4.49, 9.0, 10.03], [-6.74, 2.25, 10.08], [-2.25, 11.24, 13.23], [-4.5, 8.99, 13.23], [-4.5, 8.99, 16.41], [-2.25, 11.24, 16.41], [-2.24, 11.25, 19.53], [-4.57, 8.97, 19.58], [-4.58, 9.17, 22.69], [-2.22, 11.26, 22.5], [-11.24, 6.74, 6.99], [-13.49, 4.5, 6.82], [-13.48, 4.5, 10.03], [-11.24, 6.75, 10.08], [-11.24, 6.75, 13.23], [0.0, 0.0, 13.23], [0.0, 0.0, 16.41], [-11.24, 6.75, 16.41], [-11.27, 6.75, 19.62], [4.5, 9.0, 19.51], [-0.02, 0.06, 22.53], [-11.39, 6.71, 23.01], [2.25, 6.74, 6.99], [0.0, 4.5, 6.82], [0.01, 4.5, 10.03], [2.25, 6.75, 10.08], [2.25, 6.75, 13.23], [0.0, 4.5, 13.23], [0.0, 4.5, 16.41], [2.25, 6.75, 16.41], [2.27, 6.75, 19.59], [0.01, 4.56, 19.59], [0.03, 4.78, 22.68], [2.46, 6.81, 23.14], [-2.24, 2.25, 6.99], [0.0, 8.99, 6.82], [0.01, 9.0, 10.03], [-2.25, 2.25, 10.08], [-2.25, 2.25, 13.23], [0.0, 8.99, 13.23], [0.0, 8.99, 16.41], [-2.25, 2.25, 16.41], [-2.22, 2.3, 19.6], [0.07, 9.0, 19.55], [0.16, 9.27, 22.65], [-2.02, 2.36, 22.96], [-8.76, 8.73, 37.99], [-7.04, 7.95, 35.51], [-7.14, 9.85, 34.29], [-8.74, 8.75, 33.03], [-7.01, 7.96, 30.57], [-8.74, 8.79, 28.1], [-7.15, 9.9, 26.84], [-7.03, 8.03, 25.67], [1.43, 3.94, 37.99], [-10.34, 7.65, 35.51], [-10.44, 9.55, 34.29], [1.45, 3.95, 33.03], [-10.31, 7.66, 30.57], [1.46, 3.92, 28.1], [-10.43, 9.57, 26.86], [-10.32, 7.68, 25.65], [-3.67, 6.33, 37.99], [-1.95, 5.55, 35.51], [-2.04, 7.45, 34.29], [-3.64, 6.35, 33.03], [-1.91, 5.56, 30.57], [-3.65, 6.34, 28.15], [-2.07, 7.38, 26.92], [-1.97, 5.5, 25.67], [-6.96, 6.03, 37.99], [-5.24, 5.25, 35.51], [-5.34, 7.15, 34.29], [-6.94, 6.05, 33.03], [-5.21, 5.26, 30.57], [-6.94, 6.08, 28.13], [-5.34, 7.18, 26.91], [-5.24, 5.24, 25.75], [-10.26, 5.73, 37.99], [-8.54, 4.95, 35.51], [-8.64, 6.85, 34.29], [-10.24, 5.75, 33.03], [-8.51, 4.96, 30.57], [-10.24, 5.76, 28.11], [-8.64, 6.91, 26.89], [-8.52, 4.98, 25.75], [-0.07, 0.94, 37.99], [-11.84, 4.65, 35.51], [-11.94, 6.55, 34.29], [-0.05, 0.96, 33.03], [-11.81, 4.66, 30.57], [-0.04, 0.95, 28.04], [-11.96, 6.52, 26.83], [-11.78, 4.67, 25.52], [-1.87, 3.64, 37.99], [-0.15, 2.85, 35.51], [-0.24, 4.75, 34.29], [-1.84, 3.65, 33.03], [-0.11, 2.86, 30.57], [-1.84, 3.61, 28.1], [-0.27, 4.7, 26.93], [-0.12, 2.82, 25.51], [-5.17, 3.34, 37.99], [-3.45, 2.55, 35.51], [-3.54, 4.45, 34.29], [-5.14, 3.35, 33.03], [-3.41, 2.56, 30.57], [-5.15, 3.32, 28.1], [-3.54, 4.42, 26.94], [-3.5, 2.54, 25.62], [-8.46, 3.04, 37.99], [-6.74, 2.25, 35.51], [-6.84, 4.15, 34.29], [-8.44, 3.05, 33.03], [-6.71, 2.26, 30.57], [-8.41, 3.05, 28.1], [-6.83, 4.12, 26.88], [-6.74, 2.25, 25.47], [-7.26, 11.73, 37.99], [-5.54, 10.95, 35.51], [-10.14, 3.85, 34.29], [-7.24, 11.75, 33.03], [-5.51, 10.95, 30.57], [-7.23, 11.76, 28.07], [-10.13, 3.87, 26.91], [-5.48, 10.98, 25.64], [2.93, 6.93, 37.99], [-8.84, 10.65, 35.51], [-8.94, 12.55, 34.29], [2.95, 6.95, 33.03], [-8.81, 10.65, 30.57], [2.95, 6.95, 28.09], [-8.94, 12.57, 26.85], [-8.86, 10.69, 25.54], [1.13, 9.63, 37.99], [2.85, 8.85, 35.51], [-1.74, 1.76, 34.29], [1.15, 9.65, 33.03], [2.89, 8.86, 30.57], [1.18, 9.63, 28.1], [-1.74, 1.74, 26.8], [2.81, 8.85, 25.55], [-2.17, 9.33, 37.99], [-0.45, 8.55, 35.51], [-0.54, 10.45, 34.29], [-2.14, 9.35, 33.03], [-0.41, 8.56, 30.57], [-2.14, 9.35, 28.11], [-0.55, 10.44, 26.88], [-0.49, 8.52, 25.74], [-5.47, 9.03, 37.99], [-3.75, 8.25, 35.51], [-3.84, 10.15, 34.29], [-5.44, 9.05, 33.03], [-3.71, 8.26, 30.57], [-5.46, 9.07, 28.13], [-3.83, 10.16, 26.9], [-3.74, 8.24, 25.72], [-0.37, 6.63, 37.99], [1.35, 5.85, 35.51], [1.25, 7.75, 34.29], [-0.35, 6.65, 33.03], [1.39, 5.86, 30.57], [-0.35, 6.63, 28.13], [1.25, 7.74, 26.87], [1.31, 5.81, 25.69]], "largest_force_eV_per_A": 0.063}, "notes_on_the_results": {"warnings": ["The Fermi level has reached r²SCAN's own conduction band, whose carriers hold it back, so the barriers are less sure. The edges are read just behind the relaxed atoms."]}, "run_times": ["structure search with the learned potential PET-MAD and D3 (204 atoms): 179 s on 16 vCPUs (AMD EPYC).", "r²SCAN+rVV10 potentials and edges of a bulk crystal in our DFT code (2 atoms): 4 s on 16 vCPUs (AMD EPYC).", "HSE06 band edges of a bulk crystal in our DFT code (2 atoms): 4 s on 16 vCPUs (AMD EPYC).", "r²SCAN+rVV10 relaxation of a slab in our DFT code, 5 runs (84 to 204 atoms): 81 to 2,786 s each on 16 vCPUs (Intel Xeon).", "r²SCAN+rVV10 single point of a slab in our DFT code, 2 runs (204 atoms): 254 to 441 s each on 60 vCPUs (Intel Xeon).", "r²SCAN+rVV10 single point of a slab in our DFT code, 3 runs (84 to 120 atoms): 57 to 144 s each on 16 vCPUs (Intel Xeon)."]}